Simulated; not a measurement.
{"formula": "Y2TaC2", "space_group": "C2/c", "property": "plasma frequency and Fermi velocity", "method": {"name": "r²SCAN", "program": "The DFT code and BoltzTraP2 26.3.1", "known_error": "In our tests on 28 metals, its plasma frequencies missed the measured ones by 13% in the median and were mostly too high, most of all in the magnets Fe and FeSn, at 1.7 and 2.6 times the measured."}, "notes": ["BoltzTraP2 interpolated the bands from 5328 irreducible k-points. The sums over the Fermi surface are at 300 K, without spin–orbit coupling. The plasma frequency is Drude's, unscreened. All electrons are taken to have one mean free path λ, which isn't calculated. Correlations that make electrons heavier are left out."], "values": {"plasma_frequency_eV": 2.39, "rms_fermi_velocity_1e5_m_per_s": 3.13, "resistivity_times_mean_free_path_1e-16_ohm_m2": 28.5, "lowest_plasma_frequency_eV": 2.14, "highest_plasma_frequency_eV": 2.67, "resistivity_times_mean_free_path_along_best_axis_1e-16_ohm_m2": 23.6, "resistivity_times_mean_free_path_along_worst_axis_1e-16_ohm_m2": 33.5}, "structure": {"cell": {"a": 5.883, "b": 10.563, "c": 5.83, "beta": 107.11}, "sites": [["Y", "4e", 0, 0.0829, 0.25], ["Y", "4e", 0, 0.7595, 0.25], ["Ta", "4e", 0, 0.4504, 0.25], ["C", "8f", 0.2181, 0.4251, 0.9977]], "relaxed_in": "r²SCAN", "starting_structure": "a guess, made by putting other elements into another crystal's structure, and relaxing or resizing it with learned potentials"}, "ground_state": {"method": "r²SCAN", "program": "dft", "energy_above_hull_meV_per_atom": 0, "magnetic_order": "none"}, "notes_on_the_results": {"notes": ["The plasma frequency is 2.67 eV at 13° from the normal to the bc plane, 2.33 along b and 2.14 at 13° from c, with a root mean square of 2.39. On their own k-mesh, these sums have 0.39 states per eV and atom at the Fermi level.", "The resistivity times λ is 23.6 × 10⁻¹⁶ Ω m² at 9° from the normal to the bc plane, 30.1 along b and 33.5 at 9° from c, with a harmonic mean of 28.5.", "The remaining notes are on the crystal's structure and ground state.", "The crystal's relaxation began in space group P-1 with 10 atoms in the primitive cell, and ended within 0.03 Å of the higher symmetry of space group C2/c."]}, "run_times": {"this_property": ["r²SCAN single point with band energies, 9 runs (10 atoms, 7×7×7 k-mesh): from 9 s (bands at 226 k-points) to 43 s (bands at 1,776 k-points) on 16 vCPUs (AMD EPYC), summing to 3.6 min.", "BoltzTraP2, band interpolation and Boltzmann transport, 3 runs (10 atoms, 4 bands): from 3 s (226 irreducible k-points) to 13 s (1,801 irreducible k-points) on 4 vCPUs (AMD EPYC), summing to 19 s.", "BoltzTraP2, band interpolation and Boltzmann transport (10 atoms, 4 bands, 5,328 irreducible k-points): 58 s on 32 vCPUs (AMD EPYC).", "Together these used 90 vCPU-minutes."]}}